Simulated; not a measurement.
{"material": "P6/mmm SrAg₅(0001) on R-3c Al₆Ge₅(10-11)", "family": "metals on semiconductors and insulators", "design": {"substrate": "Al6Ge5", "film": "SrAg5", "fit": 1}, "method": "One abrupt interface between two stoichiometric slabs in vacuum, at 0 K, with the film strained to the substrate. Indices are on the axes of each space group's standard setting. Each crystal was relaxed beforehand in r²SCAN+rVV10 in VASP. The learned potential PET-MAD ranked its faces and endings, and with D3 chose the arrangement, and but for magnetic metals and some other magnets set the film's thinning and inner displacements and each slab's far face, which DFT holds as they are. r²SCAN+rVV10 in our DFT code (PAW, 480 eV, dipole correction) relaxed up to 6 Å on each side of the interface, and the same atoms of each slab alone, for up to three pairs of endings. The values are those of the pair with the highest work of separation less the cost of its two cuts, which is the potential's less what the bare slabs gain in DFT. That pair's bare substrate is then looked up in a table, made once beforehand, of the slabs that this library's calculations relaxed for the same cut of that face. The lowest in the same cell and on the same k-mesh is taken, unless one on another mesh, or in a smaller cell that tiles this one, is clearly lower. Any with more paired anions is passed over. The table's slab is run as it stands, in this cell and on this k-mesh, and here it's 0.24 J/m² lower than the search's own. So the work of separation, the substrate's bare levels and the dipole are that slab's. The bare film is the search's own, and may not be its lowest. The field that carries the joined cell's band edges to the interface is still fitted with the search's own slab. Band edges are those of the unstrained bulk crystals in HSE06, plus any spin–orbit shift, lined up by the atoms' potentials in each slab's middle, and followed to the interface along any field there. The spin–orbit shifts of Al₆Ge₅ are from r²SCAN in VASP.", "check_against_measurements": {"summary": "The barriers were compared with published measurements on 249 pairs, whatever face was measured and with a pair's two barriers related by its measured gap, and were 0.45 eV off for electrons and 0.53 for holes (root mean square), with the largest misses on wide gaps. Their differences between two substrates under one metal beat predicting none, though for electrons only narrowly without the gaps of over 5 eV, but those between two metals on one substrate didn't: they were 0.44 eV off against 0.38, though 70% of those measured at 0.2 eV or more had the right sign. The works were compared with those of 62 pairs, mostly from liquid drops on ceramics or glass and then raised by 28% (the median by which the solid metals' calculated surface energies exceed their liquids' measured surface tensions), and were 0.76 J/m² too high on average, most of all on nitrides, SiC and diamond, and their differences were worse than predicting none (1.04 against 0.54 J/m²). The dipole is unchecked. Where two metals' barriers were calculated to differ by 0.65 eV or more, the measured difference was typically a third of that, so a ranking of metals is the calculation's, and may not hold in real contacts. The 25 electron barriers that were calculated at 0.6 eV or less, with 1.5 eV or more for holes, were 0.5 eV too low on average. About a fifth of the library was added after this comparison: most of its magnets, ordered alloys and semimetals, every crystal of over 24 atoms, and those with Pr, Nd or a noble gas. Eleven electron barriers with those metals, seven of them Cr's, were then 0.77 eV off, or 0.43 without Cr on BN, which was 2.2 eV too low. Three more were stopped unfinished.", "properties": {"electron barrier": {"bar": "missed, with an error in a change of substrate of 0.63 eV, against a bar of 0.40 and 1.31 for predicting no change", "least_change_taken_as_resolved": "0.65 eV"}, "hole barrier": {"bar": "missed, with an error in a change of substrate of 0.80 eV, against a bar of 0.40 and 1.71 for predicting no change", "least_change_taken_as_resolved": "0.8 eV"}}, "failed": {"a barrier's change between two metals on one substrate": "an error of 0.44 eV, against a bar of 0.40 and 0.38 for predicting no change", "work of separation": "an error in a change of 1.04 J/m², against a bar of 0.45 and 0.54 for predicting no change"}}, "known_limit": "Against measurements of liquid metals on crystals with a gap, this method's works of separation did worse than predicting no change. They are those of ideal, clean faces, and can be many times the measured ones, above all on diamond, SiC and nitrides.", "warnings": ["Nothing tests how far the two crystals would react in time, or whether this interface could be grown. Other faces, endings or oxygen contents can give very different values."], "caution": "Some of these results are doubtful; see the notes after them.", "substrate": {"formula": "Al6Ge5", "space_group": "R-3c", "lattice_lengths_A": [11.421, 11.421, 11.629], "face": "(10-11)", "cells_in_the_ending": 1, "outer_planes_before_relaxing": "Al, AlGe at 0.8 Å, AlGe at 1.3 Å, Ge at 2.0 Å (the cut goes through a plane of Al₂, and leaves it partly filled, with Al)", "on_the_relaxed_bare_face": "each element's outermost atom lies at a depth of 0.0 Å for Ge and 0.3 Å for Al", "hse06_gap_eV": 0.79, "r2scan_rvv10_gap_without_spin_orbit_coupling_eV": 0.7, "spin_orbit_coupling_included": true, "bare_ionisation_energy_eV": 4.71, "bare_electron_affinity_eV": 3.92}, "film": {"formula": "SrAg5", "space_group": "P6/mmm", "lattice_lengths_A": [5.697, 5.697, 4.548], "face": "(0001)", "cells_in_the_ending": 1, "outer_planes_before_relaxing": "SrAg₂, Ag₃ at 2.3 Å", "on_the_relaxed_bare_face": "each element's outermost atom lies at a depth of 0.0 Å for Ag and 0.3 Å for Sr", "note": "The lattice lengths are the unstrained crystal's, and the bare levels the strained film's.", "bare_work_function_eV": 3.63}, "fit": "4 cells of SrAg₅(0001) on 2 of Al₆Ge₅(10-11), with [1-100] along [10-1-2], in 116.2 Å² and 204 atoms; the film is strained by +3.1% and +0.2% in the plane and −1.3% along its normal", "values": {"electron_barrier_eV": 0.44, "hole_barrier_eV": 0.35, "work_of_separation_J_per_m2": 1.58, "shortest_distance_across_A": 2.57, "interface_dipole_eV": -0.73}, "standard_errors": {}, "definitions": {"electron_barrier_eV": "The substrate's conduction edge less the Fermi level.", "hole_barrier_eV": "The Fermi level less the substrate's valence edge.", "work_of_separation_J_per_m2": "The energy to part the interface into two relaxed slabs, with the film still strained.", "shortest_distance_across_A": "The shortest distance between an atom of the substrate and one of the film.", "interface_dipole_eV": "How far joining raises the film's levels against the substrate's, from where a common vacuum level puts them."}, "search": ["the learned potential PET-MAD, with D3's dispersion, relaxed 32 placings of 2 pairs of endings, and has a work of separation of 1.90 J/m² for this one, against its own bare slabs", "Al₆Ge₅ ends, before relaxing and in one cell of its face, in Al, AlGe at 0.8 Å, AlGe at 1.3 Å, Ge at 2.0 Å (the cut goes through a plane of Al₂, and leaves it partly filled, with Al)", "SrAg₅ ends, before relaxing and in one cell of its face, in SrAg₂, Ag₃ at 2.3 Å"], "other_endings": ["with SrAg₅ ending in Ag₃, SrAg₂ at 2.3 Å, the search's own cells rank 0.18 J/m² behind in the same DFT, and that pair was taken no further"], "bonding": "shortest distance across 2.57 Å (Ag–Al, the film's atom first); contacts within 1.17 times their covalent radii and 0.7 Å of both atoms' shortest: Ag–Al 10.3 per nm² at 2.57–2.73 Å, Ag–Ge 7.7 per nm² at 2.62–3.01 Å, Sr–Ge 4.3 per nm² at 3.10–3.33 Å, Sr–Al 0.9 per nm² at 3.27 Å", "structure": {"cell_A": [[6.771, 7.598, 0.0], [-8.527, 7.598, 0.0], [0.0, 0.0, 48.0]], "symbols": "Al Al Ge Ge Al Ge Al Ge Ge Al Al Al Al Ge Ge Al Ge Al Ge Ge Al Al Al Al Ge Ge Al Ge Al Ge Ge Al Al Al Al Ge Ge Al Ge Al Ge Ge Al Al Al Al Ge Ge Al Ge Al Ge Ge Al Al Al Al Ge Ge Al Ge Al Ge Ge Al Al Al Al Ge Ge Al Ge Al Ge Ge Al Al Al Al Ge Ge Al Ge Al Ge Ge Al Al Al Al Ge Ge Al Ge Al Ge Ge Al Al Al Al Ge Ge Al Ge Al Ge Ge Al Al Al Al Ge Ge Al Ge Al Ge Ge Al Al Al Al Ge Ge Al Ge Al Ge Ge Al Al Ag Ag Ag Sr Ag Ag Ag Ag Ag Sr Ag Ag Ag Ag Ag Sr Ag Ag Ag Ag Ag Sr Ag Ag Ag Ag Ag Sr Ag Ag Ag Ag Ag Sr Ag Ag Ag Ag Ag Sr Ag Ag Ag Ag Ag Sr Ag Ag Ag Ag Ag Sr Ag Ag Ag Ag Ag Sr Ag Ag Ag Ag Ag Sr Ag Ag Ag Ag Ag Sr Ag Ag", "substrate_atoms": 132, "positions_from_the_learned_potential_A": [[-2.4, 10.99, 7.2], [4.46, 6.59, 7.34], [-1.82, 8.64, 6.82], [-4.79, 11.66, 7.14], [-7.5, 8.16, 8.24], [-0.39, 5.58, 8.03], [-3.46, 12.47, 9.21], [-6.13, 10.18, 8.83], [3.46, 6.91, 9.64], [-2.34, 8.74, 9.39], [0.39, 3.79, 9.78], [1.08, 6.36, 10.17], [-4.71, 9.22, 10.68], [-2.68, 10.86, 10.98], [0.32, 0.43, 11.1], [4.15, 5.34, 11.61], [1.82, 4.62, 12.0], [1.3, 2.21, 12.6], [-2.67, 14.17, 12.81], [-4.98, 8.57, 13.13], [-3.4, 10.65, 13.34], [-0.06, 5.07, 13.78], [2.44, 6.19, 14.0], [-2.75, 8.2, 14.43], [-0.28, 2.69, 14.64], [-4.36, 12.28, 14.97], [-6.57, 9.05, 15.17], [0.56, 6.63, 15.77], [-2.66, 13.44, 16.37], [-5.61, 10.87, 16.57], [-3.27, 7.92, 16.9], [-1.38, 9.74, 17.11], [1.22, 4.81, 17.54], [2.04, 7.43, 17.76], [-3.89, 10.1, 18.2], [-2.0, 11.92, 18.41], [-7.3, 8.97, 18.73], [5.04, 6.4, 18.94], [2.7, 5.61, 19.54], [2.18, 3.19, 20.14], [-1.79, 15.16, 20.34], [-4.11, 9.56, 20.67], [-2.52, 11.64, 20.88], [0.82, 6.05, 21.31], [3.32, 7.17, 21.53], [-1.87, 9.19, 21.96], [0.6, 3.67, 22.17], [-3.48, 13.26, 22.5], [-5.69, 10.03, 22.7], [-6.23, 7.64, 23.28], [-1.75, 14.41, 23.86], [-4.69, 11.84, 24.16], [-2.36, 9.0, 24.43], [0.23, 3.15, 24.59], [2.32, 5.88, 25.26], [-4.78, 8.6, 25.18], [-2.98, 11.13, 25.82], [-0.24, 5.39, 25.7], [1.97, 2.6, 26.27], [5.84, 7.31, 26.36], [3.67, 6.79, 27.52], [3.34, 4.16, 27.74], [0.4, 1.14, 27.85], [-3.12, 10.01, 28.04], [-6.52, 6.09, 27.94], [-5.4, 8.7, 27.94], [-1.52, 3.39, 7.2], [-3.19, 6.59, 7.34], [-0.94, 1.05, 6.82], [-3.91, 4.06, 7.14], [0.15, 8.16, 8.24], [-1.27, 13.18, 8.03], [-2.58, 4.87, 9.21], [1.52, 10.18, 8.83], [-4.19, 6.91, 9.64], [5.31, 8.74, 9.39], [-0.49, 11.39, 9.78], [-6.57, 6.36, 10.17], [2.94, 9.22, 10.68], [-1.8, 3.26, 10.98], [-0.56, 8.03, 11.1], [-3.5, 5.34, 11.61], [0.95, 12.22, 12.0], [0.43, 9.81, 12.6], [-1.79, 6.58, 12.81], [2.66, 8.57, 13.13], [-2.52, 3.05, 13.34], [-0.94, 12.67, 13.78], [-5.21, 6.19, 14.0], [4.9, 8.2, 14.43], [-1.16, 10.28, 14.64], [-3.48, 4.68, 14.97], [1.08, 9.05, 15.17], [-7.09, 6.63, 15.77], [-1.78, 5.84, 16.37], [2.04, 10.87, 16.57], [4.38, 7.92, 16.9], [-0.5, 2.14, 17.11], [0.34, 12.41, 17.54], [-5.61, 7.43, 17.76], [3.76, 10.1, 18.2], [-1.12, 4.32, 18.41], [0.35, 8.97, 18.73], [-2.61, 6.4, 18.94], [-4.95, 5.61, 19.54], [1.3, 10.79, 20.14], [-0.91, 7.56, 20.34], [3.54, 9.56, 20.67], [-1.64, 4.04, 20.88], [-0.06, 13.65, 21.31], [-4.33, 7.17, 21.53], [-0.99, 1.59, 21.96], [-0.28, 11.27, 22.17], [-2.6, 5.67, 22.5], [1.96, 10.03, 22.7], [1.54, 7.61, 23.42], [-0.89, 6.98, 23.74], [-3.89, 4.27, 24.06], [5.24, 8.89, 24.39], [-0.42, 10.77, 24.69], [-5.61, 5.81, 24.96], [3.02, 8.53, 25.6], [-2.24, 3.51, 25.73], [-1.16, 12.91, 25.97], [1.22, 10.01, 26.47], [-1.85, 7.32, 26.37], [-4.21, 6.63, 26.9], [-4.35, 4.18, 27.86], [-0.23, 8.43, 27.83], [-1.48, 4.91, 27.99], [1.1, 6.14, 27.8], [-2.01, 2.31, 27.99], [-6.44, 6.12, 41.18], [-5.81, 8.97, 41.15], [-0.05, 0.42, 41.18], [-2.42, 12.77, 39.07], [-6.94, 7.7, 38.95], [5.11, 8.34, 38.95], [-6.44, 6.11, 36.72], [-5.81, 8.97, 36.72], [-0.04, 0.42, 36.72], [-2.43, 12.76, 34.47], [-6.94, 7.71, 34.48], [5.09, 8.3, 34.47], [-6.45, 6.12, 32.23], [-5.81, 8.96, 32.24], [-0.05, 0.37, 32.23], [-2.48, 12.75, 29.87], [-6.9, 7.72, 29.96], [5.14, 8.33, 29.96], [-2.18, 2.32, 41.18], [-1.55, 5.17, 41.15], [-4.31, 4.22, 41.18], [1.84, 8.97, 39.07], [-2.68, 3.9, 38.95], [0.84, 12.14, 38.95], [-2.17, 2.32, 36.72], [-1.55, 5.17, 36.72], [-4.31, 4.22, 36.72], [1.84, 8.98, 34.52], [-2.65, 3.92, 34.48], [0.8, 12.13, 34.48], [-2.17, 2.3, 32.27], [-1.57, 5.18, 32.19], [-4.33, 4.22, 32.29], [1.93, 8.89, 30.04], [-2.86, 3.77, 30.02], [0.86, 12.17, 29.96], [3.34, 4.22, 41.18], [3.97, 7.07, 41.15], [1.21, 6.12, 41.18], [0.59, 3.27, 39.07], [2.84, 5.8, 38.95], [-0.41, 6.44, 38.95], [3.34, 4.22, 36.72], [3.97, 7.07, 36.72], [1.21, 6.12, 36.72], [0.6, 3.26, 34.55], [2.85, 5.83, 34.47], [-0.43, 6.43, 34.46], [3.34, 4.23, 32.25], [3.98, 7.02, 32.16], [1.22, 6.15, 32.24], [0.5, 3.3, 30.2], [2.72, 5.64, 29.87], [-0.33, 6.5, 29.94], [-0.92, 8.02, 41.18], [-0.3, 10.87, 41.15], [-3.06, 9.92, 41.18], [-3.68, 7.07, 39.07], [-1.42, 9.6, 38.95], [-4.68, 10.24, 38.95], [-0.92, 8.01, 36.72], [-0.29, 10.87, 36.72], [-3.05, 9.91, 36.72], [-3.69, 7.07, 34.51], [-1.42, 9.6, 34.46], [-4.66, 10.23, 34.46], [-0.92, 8.03, 32.21], [-0.3, 10.88, 32.19], [-3.03, 9.94, 32.18], [-3.54, 7.03, 30.06], [-1.31, 9.64, 29.88], [-4.83, 10.28, 30.0]], "relaxed_positions_A": [[-2.4, 10.99, 7.2], [4.46, 6.59, 7.34], [-1.82, 8.64, 6.82], [-4.79, 11.66, 7.14], [-7.5, 8.16, 8.24], [-0.39, 5.58, 8.03], [-3.46, 12.47, 9.21], [-6.13, 10.18, 8.83], [3.46, 6.91, 9.64], [-2.34, 8.74, 9.39], [0.39, 3.79, 9.78], [1.08, 6.36, 10.17], [-4.71, 9.22, 10.68], [-2.68, 10.86, 10.98], [0.32, 0.43, 11.1], [4.15, 5.34, 11.61], [1.82, 4.62, 12.0], [1.3, 2.21, 12.6], [-2.67, 14.17, 12.81], [-4.98, 8.57, 13.13], [-3.4, 10.65, 13.34], [-0.06, 5.07, 13.78], [2.44, 6.19, 14.0], [-2.75, 8.2, 14.43], [-0.28, 2.69, 14.64], [-4.36, 12.28, 14.97], [-6.57, 9.05, 15.17], [0.56, 6.63, 15.77], [-2.66, 13.44, 16.37], [-5.61, 10.87, 16.57], [-3.27, 7.92, 16.9], [-1.38, 9.74, 17.11], [1.22, 4.81, 17.54], [2.04, 7.43, 17.76], [-3.89, 10.1, 18.2], [-2.0, 11.92, 18.41], [-7.3, 8.97, 18.73], [5.04, 6.4, 18.94], [2.7, 5.61, 19.54], [2.18, 3.19, 20.14], [-1.79, 15.16, 20.34], [-4.11, 9.56, 20.67], [-2.52, 11.64, 20.88], [0.82, 6.05, 21.31], [3.32, 7.17, 21.53], [-1.87, 9.19, 21.96], [0.6, 3.67, 22.17], [-3.48, 13.26, 22.5], [-5.69, 10.03, 22.7], [-6.22, 7.64, 23.27], [-1.75, 14.43, 23.87], [-4.69, 11.83, 24.17], [-2.37, 8.99, 24.42], [0.23, 3.15, 24.6], [2.3, 5.86, 25.27], [-4.77, 8.59, 25.19], [-2.98, 11.11, 25.84], [-0.27, 5.38, 25.74], [1.94, 2.56, 26.3], [5.84, 7.33, 26.38], [3.65, 6.75, 27.52], [3.24, 4.16, 27.81], [0.41, 1.12, 27.91], [-3.14, 10.13, 28.12], [-6.52, 6.1, 27.97], [-5.35, 8.75, 27.99], [-1.52, 3.39, 7.2], [-3.19, 6.59, 7.34], [-0.94, 1.05, 6.82], [-3.91, 4.06, 7.14], [0.15, 8.16, 8.24], [-1.27, 13.18, 8.03], [-2.58, 4.87, 9.21], [1.52, 10.18, 8.83], [-4.19, 6.91, 9.64], [5.31, 8.74, 9.39], [-0.49, 11.39, 9.78], [-6.57, 6.36, 10.17], [2.94, 9.22, 10.68], [-1.8, 3.26, 10.98], [-0.56, 8.03, 11.1], [-3.5, 5.34, 11.61], [0.95, 12.22, 12.0], [0.43, 9.81, 12.6], [-1.79, 6.58, 12.81], [2.66, 8.57, 13.13], [-2.52, 3.05, 13.34], [-0.94, 12.67, 13.78], [-5.21, 6.19, 14.0], [4.9, 8.2, 14.43], [-1.16, 10.28, 14.64], [-3.48, 4.68, 14.97], [1.08, 9.05, 15.17], [-7.09, 6.63, 15.77], [-1.78, 5.84, 16.37], [2.04, 10.87, 16.57], [4.38, 7.92, 16.9], [-0.5, 2.14, 17.11], [0.34, 12.41, 17.54], [-5.61, 7.43, 17.76], [3.76, 10.1, 18.2], [-1.12, 4.32, 18.41], [0.35, 8.97, 18.73], [-2.61, 6.4, 18.94], [-4.95, 5.61, 19.54], [1.3, 10.79, 20.14], [-0.91, 7.56, 20.34], [3.54, 9.56, 20.67], [-1.64, 4.04, 20.88], [-0.06, 13.65, 21.31], [-4.33, 7.17, 21.53], [-0.99, 1.59, 21.96], [-0.28, 11.27, 22.17], [-2.6, 5.67, 22.5], [1.96, 10.03, 22.7], [1.55, 7.61, 23.44], [-0.89, 6.97, 23.77], [-3.9, 4.26, 24.08], [5.22, 8.9, 24.39], [-0.43, 10.76, 24.69], [-5.6, 5.82, 24.99], [3.06, 8.58, 25.74], [-2.25, 3.5, 25.76], [-1.17, 12.91, 25.98], [1.18, 10.03, 26.52], [-1.87, 7.34, 26.39], [-4.24, 6.68, 26.93], [-4.33, 4.2, 27.9], [-0.25, 8.43, 27.88], [-1.46, 4.87, 28.09], [1.08, 6.13, 27.88], [-1.94, 2.32, 28.03], [-6.46, 6.12, 41.22], [-5.83, 8.97, 41.19], [-0.06, 0.42, 41.22], [-2.44, 12.76, 39.12], [-6.96, 7.69, 39.0], [5.09, 8.34, 39.0], [-6.45, 6.11, 36.77], [-5.83, 8.96, 36.77], [-0.06, 0.41, 36.77], [-2.45, 12.75, 34.48], [-6.96, 7.7, 34.53], [5.08, 8.29, 34.53], [-6.46, 6.13, 32.27], [-5.82, 8.96, 32.32], [-0.07, 0.36, 32.28], [-2.48, 12.81, 29.87], [-6.86, 7.74, 30.02], [5.1, 8.35, 30.04], [-2.19, 2.32, 41.22], [-1.57, 5.17, 41.19], [-4.33, 4.21, 41.22], [1.82, 8.96, 39.12], [-2.7, 3.89, 39.0], [0.82, 12.14, 39.0], [-2.19, 2.31, 36.77], [-1.57, 5.16, 36.77], [-4.32, 4.21, 36.77], [1.82, 8.98, 34.55], [-2.66, 3.92, 34.53], [0.78, 12.14, 34.53], [-2.18, 2.29, 32.35], [-1.59, 5.18, 32.26], [-4.35, 4.23, 32.35], [1.91, 8.89, 30.06], [-2.9, 3.74, 30.1], [0.85, 12.15, 30.0], [3.32, 4.22, 41.22], [3.95, 7.07, 41.19], [1.19, 6.11, 41.22], [0.57, 3.27, 39.12], [2.82, 5.79, 39.0], [-0.43, 6.44, 39.0], [3.33, 4.21, 36.77], [3.95, 7.06, 36.77], [1.19, 6.11, 36.77], [0.59, 3.26, 34.62], [2.82, 5.83, 34.53], [-0.44, 6.44, 34.51], [3.34, 4.24, 32.34], [3.96, 7.03, 32.23], [1.2, 6.17, 32.31], [0.48, 3.29, 30.29], [2.7, 5.65, 29.99], [-0.35, 6.49, 30.03], [-0.94, 8.02, 41.22], [-0.31, 10.87, 41.19], [-3.07, 9.91, 41.22], [-3.69, 7.06, 39.12], [-1.44, 9.59, 39.0], [-4.69, 10.24, 39.0], [-0.94, 8.01, 36.77], [-0.31, 10.86, 36.77], [-3.07, 9.91, 36.77], [-3.7, 7.07, 34.53], [-1.45, 9.6, 34.51], [-4.66, 10.21, 34.52], [-0.94, 8.04, 32.25], [-0.31, 10.88, 32.25], [-3.04, 9.94, 32.21], [-3.53, 7.04, 30.11], [-1.3, 9.69, 29.94], [-4.89, 10.3, 30.08]], "largest_force_eV_per_A": 0.025}, "notes_on_the_results": {"warnings": ["Alone, the slab of Al₆Ge₅ has states deep in its gap, as a face that isn't fully reconstructed does. Its bare levels, the dipole and the work may therefore be far from a real surface's, and so may the line-up where the crystals hardly bond.", "The joined cell has rearranged, moving an atom of Al in Al₆Ge₅ by 2.3 Å, and another search could end elsewhere.", "Alone, the slab of Al₆Ge₅ has rearranged, moving an atom of Al by 2.1 Å. Its bare levels are that slab's, and the work is measured against it.", "The method joins the film to the table's slab again only where under 0.5 J/m² of work is left, so this joined cell is the search's own, and may not be the lowest. A lower one would have a higher work, and could have another line-up and dipole.", "The comparison with measurements had each search's own bare slabs and joined cell, so it doesn't test a work that is found this way."]}, "run_times": ["structure search with the learned potential PET-MAD and D3 (204 atoms): 737 s on 16 vCPUs (AMD EPYC).", "r²SCAN+rVV10 potentials and edges of a bulk crystal in our DFT code (22 atoms): 7 s on 16 vCPUs (AMD EPYC).", "HSE06 band edges of a bulk crystal in our DFT code (22 atoms): 8 s on 60 vCPUs (AMD EPYC).", "r²SCAN+rVV10 relaxation of a slab in our DFT code, 5 runs (72 to 204 atoms): 39 to 1,359 s each on 16 vCPUs (AMD EPYC, Intel Xeon).", "r²SCAN+rVV10 single point of a slab in our DFT code, 2 runs (204 atoms): 424 to 581 s each on 60 vCPUs (AMD EPYC, Intel Xeon).", "r²SCAN+rVV10 single point of a slab in our DFT code, 3 runs (72 to 132 atoms): 71 to 171 s each on 16 vCPUs (AMD EPYC, Intel Xeon).", "r²SCAN+rVV10 single point of the table's slab in our DFT code (132 atoms): 163 s on 16 vCPUs (AMD EPYC).", "HSE06 band edges of Al₆Ge₅, at listed points and over the zone, in our DFT code (22 atoms): 22 s on 16 vCPUs (AMD EPYC)."]}